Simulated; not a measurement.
{"formula": "K6Na3GaP4", "space_group": "P6_3/mmc", "property": "Bader charges", "method": {"name": "r²SCAN+rVV10, with Bader's analysis of the density", "program": "our DFT code", "known_error": "In our tests on over 100 crystals, our DFT code's and VASP's mean charges of an element differed by 0.01 e in the median, and by about 0.3 e at most, in perchlorates, where our DFT code's match a calculation with all the electrons."}, "notes": ["Sites are numbered by element in the order of the structure's list, and are given only where an element's atoms differ by 0.05 e or more.", "A Bader charge is not an oxidation state: in a salt it's usually smaller, and in an alloy it also counts how the atoms share the space.", "Our own script averages the atoms' charges, and gives any maximum of the density on a bond between two like atoms of a non-metal or metalloid to those atoms.", "The remaining notes are on the crystal's structure and ground state.", "The gap in r²SCAN+rVV10 is typically 20 to 30% too narrow, by our tests."], "values": {"mean_charges_e": {"K": 0.72, "Na": 0.78, "Ga": 0.51, "P": -1.8}, "charges_of_unlike_sites_e": {"P1": -2.17, "P2": -1.67}, "mean_basin_volumes_Å3": {"K": 22.2, "Na": 10.9, "Ga": 18.9, "P": 45.6}}, "structure": {"cell": {"a": 9.316, "c": 9.767}, "sites": [["K", "12k", 0.2081, 0.4162, 0.545], ["Na", "6h", 0.1183, 0.2366, 0.25], ["Ga", "2c", "1/3", "2/3", 0.25], ["P", "2a", 0, 0, 0], ["P", "6h", 0.477, 0.954, 0.25]], "relaxed_in": "r²SCAN+rVV10", "starting_structure": "a guess, made by putting other elements into another crystal's structure, and relaxing or resizing it with learned potentials"}, "ground_state": {"method": "r²SCAN+rVV10", "program": "our DFT code", "energy_above_hull_meV_per_atom": 0, "magnetic_order": "none"}, "run_times": {"this_property": ["Our DFT code, r²SCAN+rVV10 single point with Bader charges (28 atoms, 4×4×4 k-mesh): 14 s on 16 vCPUs (Intel Xeon)."]}}